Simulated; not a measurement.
{"formula": "BaIr2Al2", "space_group": "P4/nmm", "property": "orbital make-up of the electronic states", "method": {"name": "r²SCAN, with Löwdin's projections of the states", "program": "our DFT code", "known_error": "In our tests on 61 crystals, our DFT code and VASP agreed within 0.05 eV on a centre and 1 point on a share nine times in ten, but another choice of orbitals often changes a share by 10 to 60% of itself, and typically moves a centre by 0.1 eV, or by 0.3 for an early metal's d and 0.7 for a metal's p."}, "notes": ["Our DFT code projects the states on free atoms' orbitals, made orthogonal by Löwdin's method, and our own script averages over energy, so counts and shares are approximate.", "A shell's centre is the mean energy of the middle 80% of its filled states, over all its element's atoms, and its marks are the means around their 10% and 90% points. Its count includes its share of the bonds, so a formally empty shell has one too.", "Energies are from the Fermi level, and states are counted down to −12 eV, or −17 for Ba 5p and Al 3p. A shell may have gaps between its marks, so its centre is a mean and needn't be a level. Weight in a distant band can pull a mark far out, and the centre too.", "Densities of states are of both spins, and are converged to about 5%, except beside narrow peaks and in dips. Those at the Fermi level are averaged over about 0.1 eV, so beside a steep edge they take in its tail.", "The rest of the states lies in shells that aren't named, such as most elements' outer s, or in no orbital, as between the atoms. Most metals' empty p shells aren't projected on, so their neighbours' counts and shares take in part of that weight.", "The empty d shell of Ba is projected on for the shares, and not for the counts.", "The d shell of Ba is wide enough to take in part of the neighbours' states, so its weight at the Fermi level can be too high.", "These states are calculated without spin–orbit coupling, which would split Ba 5p and Ir 5d."], "structure": {"origin_choice": 2, "cell": {"a": 4.362, "c": 10.568}, "sites": [["Ba", "2c", 0.25, 0.25, 0.2421], ["Ir", "2a", 0.75, 0.25, 0], ["Ir", "2c", 0.25, 0.25, 0.6241], ["Al", "2b", 0.75, 0.25, 0.5], ["Al", "2c", 0.25, 0.25, 0.8874]], "relaxed_in": "r²SCAN", "starting_structure": "a guess, made by putting other elements into a known structure and scaling its cell"}, "values": {"filled_shells": {"Ba 5p": {"electrons_per_atom": 5.9, "centre_eV": -12.98, "lower_mark_eV": -13.2, "upper_mark_eV": -11.1}, "Ir 5d": {"electrons_per_atom": 8.4, "centre_eV": -2.48, "lower_mark_eV": -4.2, "upper_mark_eV": -1.3}, "Al 3p": {"electrons_per_atom": 2.1, "centre_eV": -3.41, "lower_mark_eV": -7.9, "upper_mark_eV": -0.8}}, "states_at_the_fermi_level_per_eV_per_atom": 0.43, "mean_states_per_eV_per_atom_in_ranges_from_the_fermi_level": {"−1.5 to 0 eV": 0.49, "−0.3 to 0 eV": 0.31, "0 to 0.3 eV": 0.47, "0 to 1.5 eV": 0.5}, "shares_at_the_fermi_level_percent": {"Al 3p": 35, "Ir 5d": 32, "Ba 5d": 17, "the rest": 17}, "states_at_the_fermi_level_per_eV_per_atom_of_its_element": {"Ba 5d": 0.36, "Ir 5d": 0.34, "Al 3p": 0.37}}, "ground_state": {"method": "r²SCAN", "program": "our DFT code", "energy_above_hull_meV_per_atom": 166, "magnetic_order": "none"}, "notes_on_the_results": {"notes": ["Within 1.5 eV of the Fermi level the density of states, per eV and atom and averaged over about 0.1 eV, is highest (0.76) at −1.30 eV. Within 1.5 eV of the Fermi level it is lowest (0.25) at −0.30 eV."]}, "run_times": {"this_property": ["Our DFT code, r²SCAN single point with density of states, 2 runs (10 atoms, 256 k-points, 1,575-point k-mesh for the density of states): 12 to 17 s each on 16 vCPUs (AMD EPYC).", "Of these, the runs added for the analysis of the shells (methods run: r²SCAN) used 3.2 vCPU-minutes.", "Of these, the runs added for the analysis of the Fermi level (methods run: r²SCAN) used 4.5 vCPU-minutes.", "A calculation may also rest on runs that weren't added for it."]}}